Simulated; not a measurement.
{"title": "Cl dissolved in RhAl, between its sites and at its vacancies", "series": ["Cl in intermetallic compounds, at vacancies", "Cl in intermetallic compounds, between the sites", "Light impurities in RhAl, at Al vacancies", "Light impurities in RhAl, at Rh vacancies", "Light impurities in RhAl, between the sites"], "method": "Plane-wave PAW DFT in VASP 6.6.1, in a neutral periodic cell of the ideal crystal, of fixed size, with no spin–orbit coupling. The supercells have no spin, though PBEsol tested the guest's main structures for a moment. The learned potentials PET-OMat-S 1.0 and PET-MAD-S 1.6 proposed structures and shaped the optimiser's steps, and give none of the values. r²SCAN relaxed them with quicker settings: a coarse 2×2×2 k-mesh, a smearing of 0.2 eV, a cutoff of 400 eV, and softer PAW datasets, some with fewer semicore shells. Those also gave the guest's force constants, by central differences with the host held still. Its final energies are single points at 500 eV, with the recommended or harder datasets, on a 5×5×5 mesh in the coarse mesh's density (Harris's energy), extrapolated from a smearing of 0.1 eV to none. For those each structure was given any symmetry that it had within 0.1 Å, and stretched to those datasets' lattice, which was relaxed at 800 eV. r²SCAN+rVV10, PBEsol and RPBE gave single points at those structures on the coarse mesh, stretched to each one's own lattice (for r²SCAN+rVV10 only to first order, by the pressure), and take r²SCAN's correction for the mesh and its force constants. Each relaxed its own gases and elements.", "search": "Each potential relaxed the guest from starts all over the crystal and within 2.8 Å of each vacancy, and shook the lowest forms. Forms with a neighbour of another element in the vacancy, and the guest at that neighbour's site, were also sought. r²SCAN screened the unlike low ones by single points, and relaxed the likeliest. A lower form can be missed, and the guest meets no other defect or guest. Twenty random cases were searched again, harder and from another seed but with the same potentials. They gave no lower interstitial, and one trap that was 0.04 eV lower. ", "definitions": "A solution energy is that of putting one guest atom in the crystal, in the lowest form found, and is positive where that costs energy. It's static unless it has the zero-point energies, of the guest and the gas alone. At a vacancy the guest may take the empty site or lie beside it, and the removed atom joins its own pure element (face-centred cubic Al; face-centred cubic Rh), so those energies are lower in a crystal that is poor in that element, and the sites are not for one equilibrium. A binding energy is that gained when an interstitial guest meets a vacancy that is already there. A solubility is the guests per host atom in equilibrium with 1 bar of each named gas, for an ideal gas and guests that don't meet. Above about −2 it only says how far the guest's activity must fall for the solution to be dilute, and any compound that the guest forms with the host would cap it. Values at a temperature count the guest's own harmonic vibrations and its equivalent places, but not the host's vibrations, expansion, melting or changes of phase, which can be worth a decade or two. A relaxation volume is the defect's swelling of the crystal at a fixed shape: the rise in the cell's pressure times its volume, over the bulk modulus for an even scaling of the perfect crystal. A free crystal's can differ much where the crystal is anisotropic or its atoms shift under pressure, and a small one even in sign. The strain energy is roughly what the even swelling would release, and hasn't been taken off.", "known_errors": "We found no sound measurement for this sort of guest and host, so these values are unchecked. In tests, a still finer mesh moved solution and binding energies by up to 0.07 eV (6%) in eight cases, harder datasets at 600 eV by up to 0.04 eV (1%) in six, and a self-consistent density moved five solution energies by up to 0.03 eV (1%). Seventeen metals' vacancies were within 3% of a second program's. The fine mesh's own correction can be 0.6 eV (20 to 60%), so the other methods, which borrow it, aren't wholly independent. The cell's size wasn't tested. Relaxation volumes come from the coarse mesh, and were up to 12% off for five interstitials, and probably about 20% for copper's vacancy, though one doubtful test gave 50%.", "doubts": ["Some of these results are doubtful; see the notes after them."], "host": {"name": "RhAl", "structure": "CsCl type", "space_group": "Pm-3m (221)", "r²SCAN lattice constants, Å": [2.979, 2.979, 2.979], "r²SCAN bulk modulus, under a uniform stretch with no relaxation, GPa": 214, "supercell": "108 sites, about 13 Å or more from their images", "formation energy, eV per atom": {"r²SCAN": -1.17, "r²SCAN+rVV10": -1.16, "PBEsol": -1.09, "RPBE": -1.07}, "r²SCAN mean Bader charges, e": {"Rh": -2.08, "Al": 2.08}}, "forms": {"as an interstitial": {"solution energy, eV": {"from Cl₂ gas": {"static": {"r²SCAN": 7.21, "r²SCAN+rVV10": 7.16, "PBEsol": 6.68, "RPBE": 6.82}, "with zero-point energies": {"r²SCAN": 7.26, "r²SCAN+rVV10": 7.21, "PBEsol": 6.74, "RPBE": 6.88}}, "from HCl, leaving H₂": {"static": {"r²SCAN": 8.19, "r²SCAN+rVV10": 8.12, "PBEsol": 7.62, "RPBE": 7.73}, "with zero-point energies": {"r²SCAN": 8.21, "r²SCAN+rVV10": 8.14, "PBEsol": 7.64, "RPBE": 7.76}}}, "agreement": "r²SCAN, r²SCAN+rVV10, PBEsol and RPBE put the static solution energy from Cl₂ gas from 6.68 to 7.21 eV, a spread of 7% of r²SCAN's value.", "log₁₀ of the solubility in this form": {"under Cl₂": {"100 °C": {"r²SCAN": -102.1, "r²SCAN+rVV10": -101.4, "PBEsol": -95.0, "RPBE": -96.9}, "400 °C": {"r²SCAN": -58.5, "r²SCAN+rVV10": -58.1, "PBEsol": -54.5, "RPBE": -55.6}, "800 °C": {"r²SCAN": -38.2, "r²SCAN+rVV10": -37.9, "PBEsol": -35.7, "RPBE": -36.4}}, "under HCl and H₂": {"100 °C": {"r²SCAN": -115.4, "r²SCAN+rVV10": -114.6, "PBEsol": -107.8, "RPBE": -109.4}, "400 °C": {"r²SCAN": -66.1, "r²SCAN+rVV10": -65.6, "PBEsol": -61.8, "RPBE": -62.7}, "800 °C": {"r²SCAN": -43.1, "r²SCAN+rVV10": -42.8, "PBEsol": -40.4, "RPBE": -41.0}}}, "r²SCAN's lowest form": {"form": "The guest lies 1.61 Å from the nearest site, which is one of Al.", "guest's nearest atoms' distances, Å": {"Al": [2.1, 2.1], "Rh": [2.2, 2.2, 2.7, 2.7]}, "guest's Bader charge, e": -1.01, "guest's Bader volume, Å³": 14.4, "quanta of the guest's vibrations, meV": [37, 47, 53], "relaxation volume, Å³": 27.2, "strain energy of the fixed cell, eV": 0.35, "atoms around the guest (x y z from it, Å)": "Al -0.79 0.00 1.95; Al -0.79 0.00 -1.95; Rh 1.09 -1.91 0.00; Rh 1.09 1.91 0.00; Rh -2.21 1.54 0.00; Rh -2.21 -1.54 0.00; Al 2.42 0.00 -1.47; Al 2.42 0.00 1.47; Al -0.62 -3.01 -1.49; Al -0.62 -3.01 1.49; Al -0.62 3.01 -1.49; Al -0.62 3.01 1.49; Rh 0.90 1.51 2.98; Rh 0.90 -1.51 2.98; Rh 0.90 1.51 -2.98; Rh 0.90 -1.51 -2.98"}}, "at the Al vacancy": {"lone vacancy's formation energy, eV": {"r²SCAN": 2.05, "r²SCAN+rVV10": 2.14, "PBEsol": 2.15, "RPBE": 1.8}, "solution energy, with the making of the vacancy, eV": {"from Cl₂ gas": {"static": {"r²SCAN": 4.91, "r²SCAN+rVV10": 4.77, "PBEsol": 4.3, "RPBE": 4.57}, "with zero-point energies": {"r²SCAN": 4.93, "r²SCAN+rVV10": 4.78, "PBEsol": 4.32, "RPBE": 4.59}}, "from HCl, leaving H₂": {"static": {"r²SCAN": 5.89, "r²SCAN+rVV10": 5.74, "PBEsol": 5.24, "RPBE": 5.48}, "with zero-point energies": {"r²SCAN": 5.87, "r²SCAN+rVV10": 5.72, "PBEsol": 5.22, "RPBE": 5.47}}}, "binding energy, eV": {"static": {"r²SCAN": 4.35, "r²SCAN+rVV10": 4.52, "PBEsol": 4.53, "RPBE": 4.05}, "with zero-point energies": {"r²SCAN": 4.39, "r²SCAN+rVV10": 4.56, "PBEsol": 4.57, "RPBE": 4.09}}, "agreement": "r²SCAN, r²SCAN+rVV10, PBEsol and RPBE put the static binding energy from 4.05 to 4.53 eV, a spread of 11% of r²SCAN's value.", "log₁₀ of the vacancies per host atom that would trap half of the guests": {"100 °C": {"r²SCAN": -59.1, "r²SCAN+rVV10": -61.4, "PBEsol": -61.5, "RPBE": -55.0}, "400 °C": {"r²SCAN": -32.8, "r²SCAN+rVV10": -34.1, "PBEsol": -34.2, "RPBE": -30.6}, "800 °C": {"r²SCAN": -20.7, "r²SCAN+rVV10": -21.5, "PBEsol": -21.5, "RPBE": -19.3}}, "in r²SCAN": {"form": "The guest is on a site of Al, 0.0 Å from its centre.", "guest's nearest atoms' distances, Å": {"Rh": [2.69, 2.69, 2.69, 2.69, 2.69, 2.69, 2.69, 2.69], "Al": [2.98, 2.98, 2.98, 2.98, 2.98, 2.98]}, "guest's Bader charge, e": -0.54, "guest's Bader volume, Å³": 14.5, "quanta of the guest's vibrations, meV": [21, 21, 21], "relaxation volume, Å³": 7.2, "strain energy of the fixed cell, eV": 0.02, "atoms around the guest (x y z from it, Å)": "Rh 1.55 -1.55 -1.55; Rh -1.55 1.55 -1.55; Rh 1.55 1.55 1.55; Rh -1.55 -1.55 -1.55; Rh 1.55 -1.55 1.55; Rh -1.55 1.55 1.55; Rh -1.55 -1.55 1.55; Rh 1.55 1.55 -1.55; Al 0.00 -2.98 0.00; Al 0.00 0.00 2.98; Al -2.98 0.00 0.00; Al 0.00 0.00 -2.98; Al 2.98 0.00 0.00; Al 0.00 2.98 0.00"}}, "at the Rh vacancy": {"lone vacancy's formation energy, eV": {"r²SCAN": 1.96, "r²SCAN+rVV10": 2.02, "PBEsol": 1.9, "RPBE": 1.78}, "solution energy, with the making of the vacancy, eV": {"from Cl₂ gas": {"static": {"r²SCAN": 4.83, "r²SCAN+rVV10": 4.69, "PBEsol": 4.21, "RPBE": 4.61}, "with zero-point energies": {"r²SCAN": 4.84, "r²SCAN+rVV10": 4.7, "PBEsol": 4.22, "RPBE": 4.62}}, "from HCl, leaving H₂": {"static": {"r²SCAN": 5.81, "r²SCAN+rVV10": 5.65, "PBEsol": 5.15, "RPBE": 5.52}, "with zero-point energies": {"r²SCAN": 5.79, "r²SCAN+rVV10": 5.63, "PBEsol": 5.13, "RPBE": 5.5}}}, "binding energy, eV": {"static": {"r²SCAN": 4.34, "r²SCAN+rVV10": 4.49, "PBEsol": 4.37, "RPBE": 4.0}, "with zero-point energies": {"r²SCAN": 4.38, "r²SCAN+rVV10": 4.53, "PBEsol": 4.41, "RPBE": 4.04}}, "agreement": "r²SCAN, r²SCAN+rVV10, PBEsol and RPBE put the static binding energy from 4.00 to 4.49 eV, a spread of 11% of r²SCAN's value.", "log₁₀ of the vacancies per host atom that would trap half of the guests": {"100 °C": {"r²SCAN": -59.9, "r²SCAN+rVV10": -61.9, "PBEsol": -60.2, "RPBE": -55.2}, "400 °C": {"r²SCAN": -33.7, "r²SCAN+rVV10": -34.8, "PBEsol": -33.9, "RPBE": -31.1}, "800 °C": {"r²SCAN": -21.5, "r²SCAN+rVV10": -22.2, "PBEsol": -21.7, "RPBE": -19.9}}, "in r²SCAN": {"form": "The guest is on a site of Rh, 0.46 Å from its centre.", "guest's nearest atoms' distances, Å": {"Al": [2.44, 2.44, 2.44, 2.44, 2.86, 2.86, 2.86, 2.86], "Rh": [2.62, 3.11, 3.11, 3.11, 3.11]}, "guest's Bader charge, e": -1.13, "guest's Bader volume, Å³": 17.3, "quanta of the guest's vibrations, meV": [18, 19, 19], "relaxation volume, Å³": 8.2, "strain energy of the fixed cell, eV": 0.03, "atoms around the guest (x y z from it, Å)": "Al -1.56 1.56 1.05; Al 1.56 -1.56 1.05; Al -1.56 -1.56 1.05; Al 1.56 1.56 1.05; Rh 0.00 0.00 2.62; Al -1.48 -1.48 -1.95; Al 1.48 1.48 -1.95; Al -1.48 1.48 -1.95; Al 1.48 -1.48 -1.95; Rh -3.08 0.00 -0.48; Rh 0.00 -3.08 -0.48; Rh 0.00 3.08 -0.48; Rh 3.08 0.00 -0.48; Rh 0.00 0.00 -3.47"}}}, "notes_on_the_results": {"doubts": ["The fixed cell holds 0.35 eV of strain with the lowest interstitial, and in a larger one its energy would probably be lower by half of that or more."]}, "run_times": ["a perfect crystal, relaxed in r²SCAN in VASP, 4 runs (1 to 2 atoms): 44 to 87 s each on 32 vCPUs (AMD EPYC, Intel Xeon).", "a perfect crystal, relaxed in PBEsol in VASP, 3 runs (1 to 2 atoms): 27 to 45 s each on 32 vCPUs (AMD EPYC).", "a perfect crystal, relaxed in RPBE in VASP, 3 runs (1 to 2 atoms): 27 to 59 s each on 32 vCPUs (AMD EPYC).", "a perfect crystal, relaxed in r²SCAN+rVV10 in VASP, 3 runs (1 to 2 atoms): 52 to 92 s each on 32 vCPUs (AMD EPYC).", "a reference gas, relaxed in r²SCAN in VASP, with its vibrations, 3 runs (2 atoms): 197 to 272 s each on 16 vCPUs (AMD EPYC).", "a reference gas, relaxed in PBEsol in VASP, with its vibrations, 3 runs (2 atoms): 118 to 195 s each on 16 vCPUs (AMD EPYC).", "a reference gas, relaxed in RPBE in VASP, with its vibrations, 3 runs (2 atoms): 90 to 118 s each on 16 vCPUs (AMD EPYC).", "a reference gas, relaxed in r²SCAN+rVV10 in VASP, with its vibrations, 3 runs (2 atoms): 550 to 918 s each on 16 vCPUs (AMD EPYC).", "single points in r²SCAN and r²SCAN+rVV10 in VASP, with Bader charges by critic2, and r²SCAN's levels on the fine mesh, 7 runs (107 to 109 atoms): 2,044 to 6,288 s each on 32 vCPUs (AMD EPYC).", "a PBEsol single point in VASP, on the coarse mesh, 7 runs (107 to 109 atoms): 608 to 969 s each on 16 vCPUs (AMD EPYC, Intel Xeon).", "a RPBE single point in VASP, on the coarse mesh, 7 runs (107 to 109 atoms): 610 to 1,059 s each on 16 vCPUs (AMD EPYC, Intel Xeon).", "a search for forms and paths with the learned potential PET-OMat-S 1.0, which only proposes structures (109 atoms): 659 s on 8 vCPUs (Intel Xeon).", "a search for forms and paths with the learned potential PET-MAD-S 1.6, which only proposes structures (109 atoms): 360 s on 8 vCPUs (Intel Xeon).", "the choice of the next runs, with any further paths from the learned potential PET-OMat-S 1.0, 3 runs: 2 to 4 s each on 4 vCPUs (AMD EPYC).", "a r²SCAN single point in VASP, to screen a proposed structure, 11 runs (107 to 109 atoms): 379 to 879 s each on 16 vCPUs (AMD EPYC, Intel Xeon).", "a r²SCAN relaxation in VASP, with the guest's force constants, 6 runs (108 to 109 atoms): 944 to 3,265 s each on 32 vCPUs (AMD EPYC, Intel Xeon).", "a r²SCAN search for a saddle in VASP, with the guest's force constants and a descent to its ends (109 atoms): 2,000 s on 32 vCPUs (AMD EPYC).", "PBEsol single points in VASP, with and without spin, 4 runs (108 to 109 atoms): 979 to 1,365 s each on 16 vCPUs (AMD EPYC, Intel Xeon).", "a search for single sites' forms with the learned potential PET-MAD-S 1.6, which only proposes structures, 2 runs (107 atoms): 207 to 597 s each on 4 vCPUs (AMD EPYC).", "a search for single sites' forms with the learned potential PET-OMat-S 1.0, which only proposes structures, 2 runs (107 atoms): 274 to 475 s each on 4 vCPUs (AMD EPYC).", "a r²SCAN relaxation in VASP, 2 runs (107 atoms): 581 to 623 s each on 32 vCPUs (AMD EPYC, Intel Xeon).", "a search for the guest's forms at a vacancy with the learned potential PET-OMat-S 1.0, which only proposes structures, 4 runs (108 atoms): 88 to 107 s each on 8 vCPUs (AMD EPYC).", "a search for the guest's forms at a vacancy with the learned potential PET-MAD-S 1.6, which only proposes structures, 2 runs (108 atoms): 162 to 169 s each on 8 vCPUs (AMD EPYC, Intel Xeon)."]}